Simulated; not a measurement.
{"formula": "Ba2C2At", "space_group": "C2/c", "property": "orbital make-up of the electronic states", "method": {"name": "r²SCAN+rVV10, with Löwdin's projections of the states", "program": "our DFT code", "known_error": "In our tests on 61 crystals, our DFT code and VASP agreed within 0.05 eV on a centre and 1 point on a share nine times in ten, but another choice of orbitals often changes a share by 10 to 60% of itself, and typically moves a centre by 0.1 eV, or by 0.3 for an early metal's d and 0.7 for a metal's p."}, "notes": ["Our DFT code projects the states on free atoms' orbitals, made orthogonal by Löwdin's method, and our own script averages over energy, so counts and shares are approximate.", "A shell's centre is the mean energy of the middle 80% of its filled states, over all its element's atoms, and its marks are the means around their 10% and 90% points. Its count includes its share of the bonds, so a formally empty shell has one too.", "Energies are from the Fermi level, and states are counted down to −17 eV. A shell may have gaps between its marks, so its centre is a mean and needn't be a level. Weight in a distant band can pull a mark far out, and the centre too.", "Densities of states are of both spins, and are converged to about 5%, except beside narrow peaks and in dips. Those at the Fermi level are averaged over about 0.1 eV, so beside a steep edge they take in its tail.", "The rest of the states lies in shells that aren't named, such as most elements' outer s, or in no orbital, as between the atoms. Most metals' empty p shells aren't projected on, so their neighbours' counts and shares take in part of that weight.", "The empty d shell of Ba is projected on for the shares, and not for the counts.", "The d shell of Ba is wide enough to take in part of the neighbours' states, so its weight at the Fermi level can be too high.", "These states are calculated without spin–orbit coupling, which would split At 6p and Ba 5p.", "The remaining notes are on the crystal's structure and ground state.", "Nearly all the compounds of At from which the hull is built are copies of like elements' compounds, so a missing competing phase is likelier than usual.", "Spin–orbit coupling, left out unless a result names it, is strong in At. In our r²SCAN tests it raised four astatides' formation energies by 0.2 eV per At atom, lowered KAtF₄'s by as much, and narrowed the astatides' gaps by up to 0.9 eV."], "values": {"filled_shells": {"Ba 5p": {"electrons_per_atom": 5.9, "centre_eV": -14.31, "lower_mark_eV": -14.8, "upper_mark_eV": -13.8}, "C 2p": {"electrons_per_atom": 3.4, "centre_eV": -4.39, "lower_mark_eV": -10.6, "upper_mark_eV": -2.6}, "At 6p": {"electrons_per_atom": 5.7, "centre_eV": -4.62, "lower_mark_eV": -5.3, "upper_mark_eV": -3.9}}, "states_at_the_fermi_level_per_eV_per_atom": 0.54, "mean_states_per_eV_per_atom_in_ranges_from_the_fermi_level": {"−1.5 to 0 eV": 0.13, "−0.3 to 0 eV": 0.44, "0 to 0.3 eV": 0.46, "0 to 1.5 eV": 0.44}, "shares_at_the_fermi_level_percent": {"Ba 5d": 72, "C 2p": 22, "At 6p": 2, "the rest": 4}, "states_at_the_fermi_level_per_eV_per_atom_of_its_element": {"Ba 5d": 0.96, "C 2p": 0.3, "At 6p": 0.046}}, "structure": {"cell": {"a": 16.919, "b": 4.71, "c": 7.884, "beta": 100.9}, "sites": [["Ba", "8f", 0.1526, 0.1904, 0.1448], ["C", "8f", 0.231, 0.3524, 0.5271], ["At", "4e", 0, 0.7006, 0.25]], "relaxed_in": "r²SCAN+rVV10", "starting_structure": "a guess, made by putting other elements into another crystal's structure, with its cell estimated from like compounds, by learned potentials and a fit to DFT's volumes"}, "ground_state": {"method": "r²SCAN+rVV10", "program": "our DFT code", "energy_above_hull_meV_per_atom": 0, "magnetic_order": "none"}, "notes_on_the_results": {"notes": ["Within 1.5 eV of the Fermi level the density of states, per eV and atom and averaged over about 0.1 eV, is highest (0.62) at the upper end of that range. Unaveraged, it is under 0.002, as in a gap or a very light band, from about −3.02 to −0.92 eV.", "The remaining notes are on the crystal's structure and ground state.", "The crystal's relaxation began in space group P-1 with 10 atoms in the primitive cell, and ended within 0.03 Å of the higher symmetry of space group C2/c."]}, "run_times": {"this_property": ["Our DFT code, r²SCAN+rVV10 single point with density of states, 2 runs (10 atoms, 200 k-points, 1,080-point k-mesh for the density of states): 2.1 to 2.3 min each on 16 vCPUs (Intel Xeon).", "Of these, the runs added for the analysis of the shells (methods run: r²SCAN+rVV10) used 34 vCPU-minutes.", "Of these, the runs added for the analysis of the Fermi level (methods run: r²SCAN+rVV10) used 37 vCPU-minutes.", "A calculation may also rest on runs that weren't added for it."]}}